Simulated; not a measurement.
{"film": "amorphous In–Zn oxide (In:Zn = 1:1)", "defect": "an added H₂ molecule", "series": "H₂ molecules in amorphous In–Zn oxide (In:Zn = 1:1), from site to site", "method": "Plane-wave PAW DFT in our DFT code, at the one k-point (¼, ¼, ¼) and at the film's own fixed lattice. r²SCAN found the structures, with the middle of a smooth cutoff at 330 eV in the searches and then at 540 eV. HSE06, DD-PBE0 and HISS are single points at those structures, at 510 eV. DD-PBE0 has 1/ε∞ = 0.248 of exact exchange, by the film's calculated ε∞, and HISS is a double range-separated hybrid. An even number of electrons was relaxed without spin, and then tested for a lower magnetic state in r²SCAN, but in the hybrids only at saddles with a narrow gap. \"HSE06, relaxed\" is no single point, but has each structure converged again in HSE06. At each charge DFT relaxed starting structures about the site, and for a full shell that stayed there a learned potential proposed more. The lowest form at the site was taken, which needn't be the lowest in the cell. Where hops were searched, it then settled, step by step, into any lower minimum that it reaches with its electrons kept, either over less than 0.2 eV or, if that minimum is no hop away, by a way no higher than its lowest hop. Values are for the settled form unless they say otherwise. Only intact H₂ was searched, and a split pair may lie lower. Its turning is treated as a harmonic vibration, which is crude in a wide void. A hop moves an O or H by over 1.5 Å to another site, or changes what an H is bonded to. It keeps any trapped electrons at every minimum and saddle on its way, and in r²SCAN has a barrier back of at least 0.15 eV. Its barrier is r²SCAN's highest saddle over the start, with no zero-point energy or correction for images. Where it has several, those within 0.1 eV of that one were tested too, and some lower ones, as where its prefactor is large. Its rate adds the waiting time over any of them that lengthens the wait by a quarter or more in some method. An untested one may still be the slowest. A rate is along that one way, and counts no time in any minimum but the start. A hop's end may fall further. A single hop may be undone, so these aren't the activation energies of diffusion. Climbing-image nudged elastic bands (NEBs) ran towards the likeliest neighbouring minima. A saddle was sought at each hump, and any that converged was relaxed down both sides, until saddles, or NEBs with no hump, joined the two ends, or a few rounds had run. The lowest hops found are given, with each sort of end in turn. Rates are from harmonic transition-state theory with quantum modes and no thermal expansion, times Skodje and Truhlar's tunnelling factor for a parabolic barrier. A prefactor is one saddle's rate divided by exp(−barrier/kT), so it includes the zero-point energy, which the barrier leaves out. Every method's rate has r²SCAN's prefactor, in which any other mode within 15 cm⁻¹ of zero counts as 15. The modes are the whole cell's, at the lower cutoff. Structures and charges are r²SCAN's. In, Ga and Zn count as bonded to O within 2.65, 2.35 and 2.5 Å, and to H within 2.45, 2.2 and 2.25. A bond to O is broken or made if it passes that by 0.15 Å on both sides. Coordinates are in Å from the O, the vacant site, the H or the middle of two H.", "film's_making": "The film is modelled by 7 cubic, periodic and stoichiometric cells of 162 atoms, with no surface and no hydrogen of their own. A learned potential cooled each from a melt, at 10 K/ps from 1,900 to 700 K, at no pressure. 5 more of this film's cells were dropped for beginning to crystallise. r²SCAN relaxed the cells to zero pressure, though a cube keeps a shear stress of about 1 GPa, and aged them: it put a vacancy (neutral, and +2) or a proton at each O, or a hydride beside each metal atom, relaxed, undid that and relaxed again, and kept any form that was over 0.04 eV lower with no O–O or metal–metal bond. A wider search can still find lower ones. A sputtered or ALD film isn't made so, and its structure may differ.", "known_errors": "At 34 sites r²SCAN's search was repeated with twice the effort and another seed. Of their 50 lowest barriers, 37 stayed within 0.05 eV. The rest moved by a median of 24%, and three several-fold, mostly as the defect began in another form. At the full cutoff and with opposite finite differences, 12 hops' r²SCAN prefactors moved by 0.08 of a decade (root mean square; 20%), but the harmonic approximation itself wasn't tested. Converged again in cells eight times as large, in r²SCAN at the lower cutoff, 61 barriers moved by 0.10 eV (root mean square; 12% of their mean), and most where the defect rearranges the film widely. Nine more had saddles whose filled level lay over r²SCAN's conduction edge or within 0.3 eV of it, and at least four of those ionised. Even with their electrons kept at the defect, the nine fell by 25% on average (17% in HSE06 at those structures), and two by over 75%. At the same structures, 31 r²SCAN barriers differed in VASP by 0.05 eV (root mean square; 6%). Against the RPA at the same structures, 36 barriers of defects with H were on average 12% lower in r²SCAN, and 7 to 8% in HSE06 and DD-PBE0, while HISS's scattered by 12%. For 24 of bare vacancies, the root mean square difference was 5% in HSE06 and DD-PBE0, 10% in r²SCAN and 14% in HISS.", "lab_check": "We found no measured barrier or rate that is known to be this defect's, so these values are unchecked. Models of films' anneals and transistors' drift that were built on like calculations have missed their tests against measurements.", "cell": {"atoms": "In36 Zn36 O90", "side_Å": 12.79, "film's_density_g/cm³": 6.32}, "site": "cell 5, site 143, an O that was chosen beside its cell's widest void", "charges": [{"charge": "0", "start": {"hydrogen_is": "H₂", "hydrogen": [{"nearest_O_Å": 2.182, "other_H_Å": 0.749, "Bader_charge_e": 0.03}, {"nearest_O_Å": 2.649, "other_H_Å": 0.749, "Bader_charge_e": -0.05}]}, "search": "33 relaxations at neighbouring places, 26 NEBs and 28 saddles", "hops": [{"hop": "from H₂ to one H on metal and a hydroxyl", "saddles_on_the_way": 1, "H_moves_Å": [0.67, 2.15], "film's_change": {"furthest_move": "Zn by 1.49 Å", "move_over_0.5_Å": "1 Zn and 1 O", "bonds_broken": "2 Zn–O", "bonds_made": "1 Zn–O"}, "saddle": {"its_unstable_mode_moves_most": "H", "hydrogen": [{"nearest_O_Å": 2.295, "its_metals": "Zn at 1.79 Å (3 O)", "other_H_Å": 0.912, "Bader_charge_e": -0.34}, {"nearest_O_Å": 1.386, "next_O_Å": 2.56, "between_those_O_Å": 3.12, "nearest_O's_metals": "Zn at 1.95 Å (4 O), Zn at 1.99 Å (4 O), Zn at 2.00 Å (5 O)", "its_metals": "Zn at 2.16 Å (3 O)", "other_H_Å": 0.912, "Bader_charge_e": 0.33}], "atoms_within_3.5_Å_of_the_moving_H_xyz": "H 0.00 0.00 0.00; H -0.53 0.67 0.31; O 0.68 -1.10 -0.51; Zn -0.19 0.60 2.07; Zn 0.16 -2.09 1.09; Zn -0.03 -0.62 -2.33; O 1.77 0.93 1.59; Zn 2.39 1.07 -0.39; O 1.49 0.95 -2.14; O -0.89 -1.17 2.50; O -2.77 -0.98 -0.38; Zn -2.69 -0.68 1.49; O -1.34 0.87 -2.75; Zn 2.41 -1.86 -1.11; Zn -2.95 0.63 -1.40; O -0.43 3.25 -0.87", "imaginary_wavenumber_cm⁻¹": 652}, "end": {"hydrogen_is": "one H on metal and a hydroxyl", "hydrogen": [{"nearest_O_Å": 2.818, "its_metals": "Zn at 1.58 Å (3 O)", "other_H_Å": 2.287, "Bader_charge_e": -0.4}, {"nearest_O_Å": 0.968, "next_O_Å": 2.34, "between_those_O_Å": 2.76, "nearest_O's_metals": "Zn at 2.03 Å (4 O), Zn at 2.04 Å (4 O), Zn at 2.10 Å (5 O)", "other_H_Å": 2.287, "Bader_charge_e": 0.55}]}, "end_over_the_start_eV": {"r²SCAN": 0.04, "HSE06": -0.09, "DD-PBE0": -0.09, "HISS": -0.23, "HSE06, relaxed": -0.08}, "barrier_eV": {"r²SCAN": 0.6, "HSE06": 0.53, "DD-PBE0": 0.54, "HISS": 0.5, "HSE06, relaxed": 0.54}, "barrier's_range_across_methods": {"eV": 0.1, "percent_of_their_mean": 19}, "zero-point_change_eV": 0.03, "rates": {"100 °C": {"prefactor_THz": 0.49, "log10_of_the_rate_per_second": {"r²SCAN": 3.6, "HSE06": 4.5, "DD-PBE0": 4.5, "HISS": 4.9, "HSE06, relaxed": 4.3}, "range_in_decades": 1.4, "H's_rate_over_D's": 2.1}, "250 °C": {"prefactor_THz": 0.35, "log10_of_the_rate_per_second": {"r²SCAN": 5.8, "HSE06": 6.4, "DD-PBE0": 6.4, "HISS": 6.7, "HSE06, relaxed": 6.3}, "range_in_decades": 1.0, "H's_rate_over_D's": 2.0}, "400 °C": {"prefactor_THz": 0.27, "log10_of_the_rate_per_second": {"r²SCAN": 6.9, "HSE06": 7.5, "DD-PBE0": 7.4, "HISS": 7.7, "HSE06, relaxed": 7.4}, "range_in_decades": 0.8, "H's_rate_over_D's": 1.9}}}, {"hop": "from H₂ to one H on metal and a hydroxyl", "saddles_on_the_way": 1, "H_moves_Å": [2.25, 0.42], "film's_change": {"furthest_move": "Zn by 1.42 Å", "move_over_0.5_Å": "2 Zn and 1 O", "bonds_broken": "3 Zn–O"}, "saddle": {"its_unstable_mode_moves_most": "H", "hydrogen": [{"nearest_O_Å": 1.339, "next_O_Å": 2.52, "between_those_O_Å": 2.83, "nearest_O's_metals": "Zn at 1.87 Å (4 O), Zn at 1.96 Å (4 O), In at 2.23 Å (5 O)", "its_metals": "Zn at 1.99 Å (3 O), Zn at 2.18 Å (4 O)", "other_H_Å": 0.95, "Bader_charge_e": 0.33}, {"nearest_O_Å": 2.28, "its_metals": "Zn at 1.78 Å (3 O)", "other_H_Å": 0.95, "Bader_charge_e": -0.35}], "atoms_within_3.5_Å_of_the_moving_H_xyz": "H 0.00 0.00 0.00; H 0.70 0.03 -0.64; O -1.00 -0.26 0.85; Zn 1.77 -0.71 0.57; Zn -0.93 -1.97 -0.10; Zn -2.13 0.99 0.03; O -0.67 2.44 0.04; O 1.63 0.84 1.85; O 0.86 -2.38 0.91; Zn 1.07 2.48 0.90; In -0.16 0.19 2.85; Zn -0.47 2.13 -1.92; O -1.98 0.90 -1.95; O -0.92 -2.16 -1.98; Zn -1.22 -0.55 -2.98; O 1.30 2.05 -2.45", "imaginary_wavenumber_cm⁻¹": 814}, "end": {"hydrogen_is": "one H on metal and a hydroxyl", "hydrogen": [{"nearest_O_Å": 0.982, "next_O_Å": 2.3, "between_those_O_Å": 2.81, "nearest_O's_metals": "Zn at 1.91 Å (4 O), Zn at 2.04 Å (4 O), In at 2.37 Å (5 O)", "other_H_Å": 1.786, "Bader_charge_e": 0.55}, {"nearest_O_Å": 2.635, "its_metals": "Zn at 1.60 Å (3 O)", "other_H_Å": 1.786, "Bader_charge_e": -0.42}]}, "end_over_the_start_eV": {"r²SCAN": 0.34, "HSE06": 0.18, "DD-PBE0": 0.18, "HISS": 0.04, "HSE06, relaxed": 0.2}, "barrier_eV": {"r²SCAN": 0.74, "HSE06": 0.67, "DD-PBE0": 0.68, "HISS": 0.64, "HSE06, relaxed": 0.69}, "barrier's_range_across_methods": {"eV": 0.1, "percent_of_their_mean": 14}, "zero-point_change_eV": 0.04, "rates": {"100 °C": {"prefactor_THz": 0.76, "log10_of_the_rate_per_second": {"r²SCAN": 1.9, "HSE06": 2.8, "DD-PBE0": 2.7, "HISS": 3.2, "HSE06, relaxed": 2.6}, "range_in_decades": 1.3, "H's_rate_over_D's": 2.2}, "250 °C": {"prefactor_THz": 0.53, "log10_of_the_rate_per_second": {"r²SCAN": 4.6, "HSE06": 5.3, "DD-PBE0": 5.2, "HISS": 5.5, "HSE06, relaxed": 5.1}, "range_in_decades": 0.9, "H's_rate_over_D's": 2.1}, "400 °C": {"prefactor_THz": 0.41, "log10_of_the_rate_per_second": {"r²SCAN": 6.1, "HSE06": 6.6, "DD-PBE0": 6.5, "HISS": 6.8, "HSE06, relaxed": 6.5}, "range_in_decades": 0.7, "H's_rate_over_D's": 2.0}}}, {"hop": "H₂ moves to another place", "saddles_on_the_way": 1, "H_moves_Å": [3.18, 3.78], "film's_change": {"furthest_move": "O by 1.04 Å", "move_over_0.5_Å": "1 O, 1 In and 1 Zn", "bonds_broken": "1 In–O and 2 Zn–O", "bonds_made": "3 Zn–O"}, "saddle": {"its_unstable_mode_moves_most": "H", "hydrogen": [{"nearest_O_Å": 1.88, "its_metals": "Zn at 2.20 Å (3 O)", "other_H_Å": 0.762, "Bader_charge_e": 0.03}, {"nearest_O_Å": 2.133, "its_metals": "Zn at 2.22 Å (4 O), Zn at 2.24 Å (3 O)", "other_H_Å": 0.762, "Bader_charge_e": -0.06}], "atoms_within_3.5_Å_of_the_moving_H_xyz": "H 0.00 0.00 0.00; H -0.03 -0.44 -0.62; O 1.09 1.75 0.57; Zn -0.68 1.75 1.17; Zn -1.92 -1.12 0.27; O -2.22 0.51 1.19; O 0.25 -1.73 -1.96; Zn 1.40 -2.23 -0.54; In 2.32 1.30 -1.01; O -1.10 -2.53 1.17; O 2.95 -0.61 -0.69; O -1.08 1.28 -2.89; O -2.74 -1.23 -1.47; In -1.26 -0.83 -3.09; O -1.69 3.03 0.07", "imaginary_wavenumber_cm⁻¹": 113}, "end": {"hydrogen_is": "H₂", "hydrogen": [{"nearest_O_Å": 1.913, "its_metals": "In at 2.44 Å (4 O)", "other_H_Å": 0.756, "Bader_charge_e": 0.04}, {"nearest_O_Å": 2.244, "its_metals": "In at 2.34 Å (4 O)", "other_H_Å": 0.756, "Bader_charge_e": -0.07}]}, "end_over_the_start_eV": {"r²SCAN": 0.74, "HSE06": 0.68, "DD-PBE0": 0.68, "HISS": 0.62, "HSE06, relaxed": 0.7}, "barrier_eV": {"r²SCAN": 0.97, "HSE06": 0.95, "DD-PBE0": 0.95, "HISS": 0.95, "HSE06, relaxed": 0.97}, "barrier's_range_across_methods": {"eV": 0.03, "percent_of_their_mean": 3}, "zero-point_change_eV": 0.05, "rates": {"100 °C": {"prefactor_THz": 0.032, "log10_of_the_rate_per_second": {"r²SCAN": -2.6, "HSE06": -2.4, "DD-PBE0": -2.4, "HISS": -2.3, "HSE06, relaxed": -2.6}, "range_in_decades": 0.4, "H's_rate_over_D's": 1.2}, "250 °C": {"prefactor_THz": 0.037, "log10_of_the_rate_per_second": {"r²SCAN": 1.2, "HSE06": 1.4, "DD-PBE0": 1.4, "HISS": 1.5, "HSE06, relaxed": 1.2}, "range_in_decades": 0.3, "H's_rate_over_D's": 1.3}, "400 °C": {"prefactor_THz": 0.039, "log10_of_the_rate_per_second": {"r²SCAN": 3.3, "HSE06": 3.5, "DD-PBE0": 3.4, "HISS": 3.5, "HSE06, relaxed": 3.3}, "range_in_decades": 0.2, "H's_rate_over_D's": 1.3}}}]}], "note_on_the_runs": "A run of rough relaxations has up to four, with the time of all and the steps of the longest.", "run_times": ["rough r²SCAN relaxations of a search, in our DFT code, 9 runs (164 atoms): 206 to 576 s each on 8 vCPUs (AMD EPYC, Intel Xeon).", "rough r²SCAN bands, with their saddles and descents, in our DFT code, 26 runs (164 atoms): 122 to 2,518 s each on 8 vCPUs (AMD EPYC, Intel Xeon).", "r²SCAN saddle search and single point, in our DFT code, 3 runs (164 atoms): 291 to 374 s each on 8 vCPUs (AMD EPYC).", "single points in HSE06, DD-PBE0, HISS, with the search for lower states, in our DFT code, 6 runs (164 atoms): 36 to 53 s each on one H200.", "HSE06 saddle search and single point, in our DFT code, 3 runs (164 atoms): 26 to 27 s each on one H200.", "r²SCAN relaxation and single point, in our DFT code, 3 runs (164 atoms): 246 to 362 s each on 8 vCPUs (AMD EPYC).", "HSE06 relaxation and single point, in our DFT code, 3 runs (164 atoms): 20 s each on one H200.", "the whole cell's rough r²SCAN force constants, by finite differences, in our DFT code, 4 runs (164 atoms): 151 to 189 s each on one H200."]}